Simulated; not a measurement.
{"formula": "PaOAt3", "space_group": "C2/m", "property": "Bader charges", "method": {"name": "r²SCAN+rVV10, with Bader's analysis of the density", "program": "our DFT code", "known_error": "In our tests on over 100 crystals, our DFT code's and VASP's mean charges of an element differed by 0.01 e in the median, and by about 0.3 e at most, in perchlorates, where our DFT code's match a calculation with all the electrons."}, "notes": ["A Bader charge is not an oxidation state: in a salt it's usually smaller, and in an alloy it also counts how the atoms share the space.", "Our own script averages the atoms' charges, and gives any maximum of the density on a bond between two like atoms of a non-metal or metalloid to those atoms.", "The values leave out spin–orbit coupling.", "The remaining notes are on the crystal's structure and ground state.", "Nearly all the compounds of At from which the hull is built are copies of like elements' compounds, so a missing competing phase is likelier than usual.", "Few compounds of Pa have been made, so a missing competing phase is likelier than usual.", "Spin–orbit coupling, left out unless a result names it, is strong in At. In our r²SCAN tests it raised four astatides' formation energies by 0.2 eV per At atom, lowered KAtF₄'s by as much, and narrowed the astatides' gaps by up to 0.9 eV.", "The ground state's two gaps alone don't show whether spin–orbit coupling has inverted the bands.", "With spin–orbit coupling a gap in r²SCAN+rVV10 is usually too narrow, unless the bands are inverted, so it needn't be nearer the real one than the gap without."], "caution": "The crystal's structure or ground state is in some doubt; see the notes after the results.", "structure": {"cell": {"a": 19.34, "b": 4.127, "c": 10.452, "beta": 118.75}, "sites": [["Pa", "4i", 0.1968, 0, 0.3321], ["O", "4i", 0.2767, 0, 0.5778], ["At", "4i", 0.0412, 0, 0.3315], ["At", "4i", 0.3333, 0, 0.2717], ["At", "4i", 0.3848, 0, 0.9404]], "relaxed_in": "r²SCAN+rVV10", "starting_structure": "a guess, made by putting other elements into another crystal's structure, with its cell estimated from like compounds, by learned potentials and a fit to DFT's volumes"}, "values": {"mean_charges_e": {"Pa": 2.41, "O": -1.23, "At": -0.39}, "mean_basin_volumes_Å3": {"Pa": 19.2, "O": 13.1, "At": 50.1}}, "ground_state": {"method": "r²SCAN+rVV10", "program": "our DFT code", "energy_above_hull_meV_per_atom": 0, "magnetic_order": "none"}, "notes_on_the_results": {"notes": ["The remaining notes are on the crystal's structure and ground state.", "At its size, the gap in r²SCAN+rVV10 is typically 20 to 40% too narrow, by our tests, and can be under half the real one."]}, "run_times": {"this_property": ["Our DFT code, r²SCAN+rVV10 single point with Bader charges (10 atoms, 120 k-points): 23 s on 16 vCPUs (Intel Xeon)."]}}